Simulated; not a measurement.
{"material": "P-3m1 Sb₂Te(0001) on R-3m RbSmS₂(0001)", "family": "metals on semiconductors and insulators", "design": {"substrate": "RbSmS2", "film": "Sb2Te", "fit": 1}, "method": "One abrupt interface between two stoichiometric slabs in vacuum, at 0 K, with the film strained to the substrate. Indices are on the axes of each space group's standard setting. Each crystal was relaxed beforehand in r²SCAN+rVV10 in VASP. The learned potential PET-MAD ranked its faces and endings, and with D3 chose the arrangement, and but for magnetic metals and some other magnets set the film's thinning and inner displacements and each slab's far face, which DFT holds as they are. r²SCAN+rVV10 in our DFT code (PAW, 480 eV, dipole correction) relaxed up to 6 Å on each side of the interface, and the same atoms of each slab alone, for up to three pairs of endings. The values are those of the pair with the highest work of separation less the cost of its two cuts, which is the potential's less what the bare slabs gain in DFT. Band edges are those of the unstrained bulk crystals in HSE06, plus any spin–orbit shift from r²SCAN in VASP, lined up by the atoms' potentials in each slab's middle, and followed to the interface along any field there.", "check_against_measurements": {"summary": "The barriers were compared with published measurements on 249 pairs, whatever face was measured and with a pair's two barriers related by its measured gap, and were 0.45 eV off for electrons and 0.53 for holes (root mean square), with the largest misses on wide gaps. Their differences between two substrates under one metal beat predicting none, though for electrons only narrowly without the gaps of over 5 eV, but those between two metals on one substrate didn't: they were 0.44 eV off against 0.38, though 70% of those measured at 0.2 eV or more had the right sign. The works were compared with those of 62 pairs, mostly from liquid drops on ceramics or glass and then raised by 28% (the median by which the solid metals' calculated surface energies exceed their liquids' measured surface tensions), and were 0.76 J/m² too high on average, most of all on nitrides, SiC and diamond, and their differences were worse than predicting none (1.04 against 0.54 J/m²). The dipole is unchecked. Where two metals' barriers were calculated to differ by 0.65 eV or more, the measured difference was typically a third of that, so a ranking of metals is the calculation's, and may not hold in real contacts. The 25 electron barriers that were calculated at 0.6 eV or less, with 1.5 eV or more for holes, were 0.5 eV too low on average. About a fifth of the library was added after this comparison: most of its magnets, ordered alloys and semimetals, every crystal of over 24 atoms, and those with Pr, Nd or a noble gas. Eleven electron barriers with those metals, seven of them Cr's, were then 0.77 eV off, or 0.43 without Cr on BN, which was 2.2 eV too low. Three more were stopped unfinished.", "properties": {"electron barrier": {"bar": "missed, with an error in a change of substrate of 0.63 eV, against a bar of 0.40 and 1.31 for predicting no change", "least_change_taken_as_resolved": "0.65 eV"}, "hole barrier": {"bar": "missed, with an error in a change of substrate of 0.80 eV, against a bar of 0.40 and 1.71 for predicting no change", "least_change_taken_as_resolved": "0.8 eV"}}, "failed": {"a barrier's change between two metals on one substrate": "an error of 0.44 eV, against a bar of 0.40 and 0.38 for predicting no change", "work of separation": "an error in a change of 1.04 J/m², against a bar of 0.45 and 0.54 for predicting no change"}}, "known_limit": "Against measurements of liquid metals on crystals with a gap, this method's works of separation did worse than predicting no change. They are those of ideal, clean faces, and can be many times the measured ones, above all on diamond, SiC and nitrides. Where our DFT code holds a lanthanide's 4f shell in the core, it uses pslibrary's PAW files with an added f projector. That projector was set by agreement with VASP, so a repeat in VASP isn't wholly independent.", "warnings": ["The 4f electrons of Sm are held in the core, as for a trivalent atom, by pslibrary's PAW files with an added f projector that was set by agreement with VASP.", "Nothing tests how far the two crystals would react in time, or whether this interface could be grown. Other faces, endings or oxygen contents can give very different values."], "caution": "Some of these results are doubtful; see the notes after them.", "substrate": {"formula": "RbSmS2", "space_group": "R-3m", "lattice_lengths_A": [4.138, 4.138, 22.897], "face": "(0001)", "cells_in_the_ending": 2, "outer_planes_before_relaxing": "Rb, S₂ at 2.3 Å", "on_the_relaxed_bare_face": "each element's outermost atom lies at a depth of 0.0 Å for Rb, 2.0 Å for S and 3.5 Å for Sm", "hse06_gap_eV": 3.09, "r2scan_rvv10_gap_without_spin_orbit_coupling_eV": 2.55, "spin_orbit_coupling_included": true, "bare_ionisation_energy_eV": 2.3, "bare_electron_affinity_eV": -0.79}, "film": {"formula": "Sb2Te", "space_group": "P-3m1", "lattice_lengths_A": [4.316, 4.316, 17.768], "face": "(0001)", "cells_in_the_ending": 1, "outer_planes_before_relaxing": "Te, Sb at 1.7 Å", "on_the_relaxed_bare_face": "each element's outermost atom lies at a depth of 0.0 Å for Te and 1.8 Å for Sb", "note": "The lattice lengths are the unstrained crystal's, and the bare levels the strained film's.", "bare_work_function_eV": 4.0}, "fit": "2 cells of Sb₂Te(0001) on 2 of RbSmS₂(0001), with [11-20] along [11-20], in 29.7 Å² and 42 atoms; the film is strained by −4.1% and −4.1% in the plane and +6.4% along its normal", "values": {"electron_barrier_eV": 2.82, "hole_barrier_eV": 0.27, "work_of_separation_J_per_m2": 0.23, "shortest_distance_across_A": 3.79, "interface_dipole_eV": 1.97}, "standard_errors": {"work_of_separation_J_per_m2": 0.01, "electron_barrier_eV": 0.2, "hole_barrier_eV": 0.2, "interface_dipole_eV": 0.2, "shortest_distance_across_A": 0.02}, "definitions": {"electron_barrier_eV": "The substrate's conduction edge less the Fermi level.", "hole_barrier_eV": "The Fermi level less the substrate's valence edge.", "work_of_separation_J_per_m2": "The energy to part the interface into two relaxed slabs, with the film still strained.", "shortest_distance_across_A": "The shortest distance between an atom of the substrate and one of the film.", "interface_dipole_eV": "How far joining raises the film's levels against the substrate's, from where a common vacuum level puts them.", "standard_errors": "Rough allowances for tied endings, a field in a slab, charge in r²SCAN's bands or a semimetal's gap on the k-mesh. They aren't statistical, and leave out the method's own error."}, "search": ["the learned potential PET-MAD, with D3's dispersion, relaxed 32 placings of 2 pairs of endings, and has a work of separation of 0.43 J/m² for this one", "RbSmS₂(0001) is made neutral by a partly filled outer plane, and ends, before relaxing and in 2 cells of its face, in Rb, S₂ at 2.3 Å", "Sb₂Te ends, before relaxing and in one cell of its face, in Te, Sb at 1.7 Å", "the potential has no spin, and was given Y in place of Sm"], "other_endings": ["in the same DFT with Sb₂Te ending in Sb, Sb at 1.5 Å, which ranks 0.02 J/m² behind: electron barrier 2.82 eV, hole barrier 0.27 eV, dipole +1.96 eV and work of separation 0.22 J/m², with a bare work function of 3.99 eV for Sb₂Te and Sb–Rb nearest across (its joined cell's furthest atom, of Rb, moved 0.35 Å; less sure, for charge in r²SCAN's own bands)", "another pair of endings ties with the first, in this ranking or in the potential's alone, so its values could have come first"], "bonding": "shortest distance across 3.79 Å (Te–Rb, the film's atom first); contacts within 1.17 times their covalent radii and 0.7 Å of both atoms' shortest: Te–Rb 10.1 per nm² at 3.79–3.85 Å", "structure": {"cell_A": [[-2.069, 3.584, 0.0], [-6.207, -3.584, 0.0], [0.0, 0.0, 56.0]], "symbols": "Rb S S Sm Sm S S Rb Rb S S Sm Sm S S Rb Rb S S Sm Sm S S Rb Sb Sb Sb Sb Te Sb Te Sb Te Sb Sb Sb Sb Te Sb Te Sb Te", "substrate_atoms": 24, "positions_from_the_learned_potential_A": [[-4.17, -0.02, 7.47], [-6.2, -1.19, 9.52], [-2.09, -1.2, 9.49], [-2.06, 1.2, 10.91], [-4.16, -2.4, 10.96], [-4.12, 0.01, 12.38], [-0.02, -0.01, 12.38], [-4.14, 2.39, 14.68], [-6.21, -1.19, 14.68], [-6.21, 1.19, 16.99], [-2.07, 1.19, 16.99], [-8.28, -0.0, 18.49], [-4.14, -0.0, 18.49], [-4.14, 2.39, 20.0], [-6.21, -1.19, 20.0], [-2.07, 1.19, 22.31], [-6.21, 1.19, 22.31], [-4.16, -0.01, 24.53], [-6.19, -3.57, 24.54], [-6.23, -1.21, 26.06], [-2.05, -1.18, 26.0], [-2.09, 1.19, 27.4], [-4.12, -2.37, 27.43], [-4.12, 0.02, 29.57], [-1.99, -1.14, 48.53], [-6.12, -3.53, 46.93], [-1.99, 1.25, 44.51], [-1.99, -1.14, 42.91], [-6.12, -3.53, 40.12], [-1.98, 1.24, 38.34], [-1.98, -1.14, 36.31], [-6.13, -3.54, 34.28], [-1.97, 1.26, 32.49], [-6.12, -1.14, 48.53], [-4.06, 0.06, 46.93], [-4.05, -2.33, 44.51], [-6.12, -1.14, 42.91], [-4.05, 0.05, 40.12], [-4.05, -2.34, 38.34], [-6.12, -1.14, 36.31], [-4.03, 0.06, 34.28], [-4.07, -2.34, 32.53]], "relaxed_positions_A": [[-4.17, -0.02, 7.47], [-6.2, -1.19, 9.52], [-2.09, -1.2, 9.49], [-2.06, 1.2, 10.91], [-4.16, -2.4, 10.96], [-4.12, 0.01, 12.38], [-0.02, -0.01, 12.38], [-4.14, 2.39, 14.68], [-6.21, -1.19, 14.68], [-6.21, 1.19, 16.99], [-2.07, 1.19, 16.99], [-8.28, 0.0, 18.49], [-4.14, 0.0, 18.49], [-4.14, 2.39, 20.0], [-6.21, -1.19, 20.0], [-2.07, 1.19, 22.31], [-6.21, 1.19, 22.31], [-4.15, -0.01, 24.58], [-6.19, -3.57, 24.59], [-6.23, -1.2, 26.12], [-2.05, -1.18, 26.07], [-2.08, 1.19, 27.55], [-4.12, -2.38, 27.58], [-4.12, 0.01, 29.61], [-2.0, -1.14, 48.6], [-6.14, -3.53, 47.0], [-2.0, 1.25, 44.58], [-2.0, -1.15, 42.98], [-6.13, -3.54, 40.18], [-2.0, 1.24, 38.41], [-1.99, -1.15, 36.35], [-6.13, -3.54, 34.34], [-1.96, 1.26, 32.55], [-6.14, -1.14, 48.6], [-4.07, 0.05, 47.0], [-4.07, -2.34, 44.58], [-6.14, -1.15, 42.98], [-4.06, 0.05, 40.18], [-4.06, -2.35, 38.41], [-6.13, -1.14, 36.35], [-4.02, 0.07, 34.32], [-4.06, -2.34, 32.58]], "largest_force_eV_per_A": 0.017}, "notes_on_the_results": {"warnings": ["RbSmS₂'s bare levels, and so the dipole, are those of its partly filled plane, and may be far from a real surface's. So may the line-up, where the crystals hardly bond.", "The Fermi level has reached r²SCAN's own valence band, whose carriers hold it back, so the barriers are less sure. The edges are read just behind the relaxed atoms.", "Sb₂Te has few states at its Fermi level, which its faces, strain or doping can therefore move, and it's calculated without spin–orbit coupling."]}, "run_times": ["structure search with the learned potential PET-MAD and D3 (42 atoms): 107 s on 16 vCPUs (AMD EPYC).", "r²SCAN+rVV10 potentials and edges of a bulk crystal in our DFT code (4 atoms): 11 s on 16 vCPUs (AMD EPYC).", "HSE06 band edges of a bulk crystal in our DFT code (4 atoms): 29 s on 16 vCPUs (AMD EPYC).", "r²SCAN+rVV10 relaxation of a slab in our DFT code, 5 runs (18 to 42 atoms): 33 to 303 s each on 16 vCPUs (Intel Xeon).", "r²SCAN+rVV10 single point of a slab in our DFT code, 5 runs (18 to 42 atoms): 85 to 809 s each on 16 vCPUs (AMD EPYC, Intel Xeon)."]}